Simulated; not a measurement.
{"film": "amorphous In–Ti oxide (In:Ti = 5:1)", "defect": "an oxygen vacancy", "series": "Oxygen vacancies in amorphous In–Ti oxide (In:Ti = 5:1), from site to site", "method": "Plane-wave PAW DFT in our DFT code, at the one k-point (¼, ¼, ¼) and at the film's own fixed lattice. r²SCAN found the structures, with the middle of a smooth cutoff at 330 eV in the searches and then at 540 eV. HSE06, DD-PBE0 and HISS are single points at those structures, at 510 eV. DD-PBE0 has 1/ε∞ = 0.24 of exact exchange, by the film's calculated ε∞, and HISS is a double range-separated hybrid. An even number of electrons was relaxed without spin, and then tested for a lower magnetic state in r²SCAN, but in the hybrids' single points only at saddles with a narrow gap, and where Ti has about a fifth or more of r²SCAN's highest filled level. \"HSE06, relaxed\" is no single point, but has each structure converged again in HSE06. At each charge DFT relaxed starting structures about the site, and for a full shell that stayed there a learned potential proposed more. The lowest form at the site was taken, which needn't be the lowest in the cell. Where hops were searched, it then settled, step by step, into any lower minimum that it reaches with its electrons kept, either over less than 0.2 eV or, if that minimum is no hop away, by a way no higher than its lowest hop. Values are for the settled form unless they say otherwise. No search was made for single electrons on one or two Ti ions, which r²SCAN may not hold. A vacancy lies at that O site of the perfect film which is left over when all O are matched to those by the least movement, so it can move while trapped electrons stay on some of the same metals. An ionised one often settles at another site, and its main level then includes that move. Annealing, which wasn't done, would let an ionised one find lower sites and the glass close up further about it, and so raise its levels. Where no other start held two electrons, some moved metals or an O by 1 to 3 Å to make room for them, and how fast such a form arises is unknown. A hop moves an O or H by over 1.5 Å to another site, or changes what an H is bonded to. It keeps any trapped electrons at every minimum and saddle on its way, and in r²SCAN has a barrier back of at least 0.15 eV. Its barrier is r²SCAN's highest saddle over the start, with no zero-point energy or correction for images. Where it has several, those within 0.1 eV of that one were tested too, and some lower ones, as where its prefactor is large. Its rate adds the waiting time over any of them that lengthens the wait by a quarter or more in some method. An untested one may still be the slowest. A rate is along that one way, and counts no time in any minimum but the start. A hop's end may fall further. A single hop may be undone, so these aren't the activation energies of diffusion. Climbing-image nudged elastic bands (NEBs) ran towards the likeliest neighbouring minima. A saddle was sought at each hump, and any that converged was relaxed down both sides, until saddles, or NEBs with no hump, joined the two ends, or a few rounds had run. The lowest hops found are given, with each sort of end in turn. Rates are from harmonic transition-state theory with quantum modes and no thermal expansion, times Skodje and Truhlar's tunnelling factor for a parabolic barrier. A prefactor is one saddle's rate divided by exp(−barrier/kT), so it includes the zero-point energy, which the barrier leaves out. Every method's rate has r²SCAN's prefactor, in which any other mode within 15 cm⁻¹ of zero counts as 15. The modes are the whole cell's, at the lower cutoff. Structures and charges are r²SCAN's. A metal counts as bonded to O and to H within 2.65 and 2.45 Å for In and 2.55 and 2.3 Å for Ti. A bond to O is broken or made if it passes that by 0.15 Å on both sides. Coordinates are in Å from the O, the vacant site, the H or the middle of two H.", "film's_making": "The film is modelled by 6 cubic and periodic cells of 155 atoms, with no surface and no hydrogen of their own. They're fully oxidised (In at +3, Ti at +4), so no cation dopes them, and they have no carriers. A learned potential cooled each from a melt, at 30 K/ps from 1,900 to 700 K, at no pressure. Its cations began mixed at random, and cells so small can't show whether they would separate. 1 more of this film's cells was dropped for beginning to crystallise. r²SCAN relaxed the cells to zero pressure, though a cube keeps a shear stress, mostly of 1 to 2 GPa, and aged them: it put a vacancy (neutral, and +2) or a proton at each O, or a hydride beside each metal atom, relaxed, undid that and relaxed again, and kept forms that were over 0.04 eV lower with no O–O or metal–metal bond. A wider search can still find lower ones. A sputtered or ALD film isn't made so, and its structure may differ.", "known_errors": "A random sample of defects was repeated, across some tens of amorphous oxides of In or Sn with various other cations. At the same structures, 55 r²SCAN barriers differed in VASP by 0.04 eV (root mean square; 5% of their mean). Against the RPA at the same structures, 227 barriers differed by 14% of their mean in r²SCAN, 8% in HSE06, 7% in DD-PBE0 and 18% in HISS (root mean squares). On average r²SCAN's were 7% lower, and HISS's 7% higher. The following tests are of the same methods in amorphous In–Ga–Zn oxides, and not in this film. At 34 sites r²SCAN's search was repeated with twice the effort and another seed. Of their 50 lowest barriers, 37 stayed within 0.05 eV. The rest moved by a median of 24%, and three several-fold, mostly as the defect began in another form. At the full cutoff and with opposite finite differences, 12 hops' r²SCAN prefactors moved by 0.08 of a decade (root mean square; 20%), but the harmonic approximation itself wasn't tested. Converged again in cells eight times as large, in r²SCAN at the lower cutoff, 61 barriers moved by 0.10 eV (root mean square; 12% of their mean), and most where the defect rearranges the film widely. Nine more had saddles whose filled level lay over r²SCAN's conduction edge or within 0.3 eV of it, and at least four of those ionised. Even with their electrons kept at the defect, the nine fell by 25% on average (17% in HSE06 at those structures), and two by over 75%. ", "lab_check": "Nothing that this method gives for defects in this film has been checked against measurements. Against six measured amorphous oxides with Sn or Mg, HSE06's gaps were on average 31% too narrow, and HISS's and DD-PBE0's 12 and 15% off (root mean squares). What follows is of the same method in oxides of In, Ga and Zn alone. We found no measured barrier or rate that is known to be this defect's, so these values are unchecked. Models of films' anneals and transistors' drift that were built on like calculations have missed their tests against measurements.", "cell": {"atoms": "In50 Ti10 O95", "side_Å": 12.68, "film's_density_g/cm³": 6.37}, "site": "cell 6, site 62 (In4), an O that was chosen at random, apart from its cell's others", "charges": [{"charge": "+2", "start": {"vacant_O_site_in_the_perfect_film": {"its_metals_(and_how_many_O_each_has)": "In at 2.11 Å (6 O), In at 2.15 Å (6 O), In at 2.19 Å (6 O), In at 2.25 Å (5 O)", "Bader_charge_e": -1.27, "electron's_potential_energy_over_the_mean_at_O_eV": 0.06}}, "search": "11 relaxations at neighbouring places, 39 NEBs and 53 saddles", "hops": [{"hop": "the vacancy moves", "saddles_on_the_way": 1, "film's_change": {"furthest_move": "O by 1.52 Å", "move_over_0.5_Å": "9 O", "bonds_broken": "7 In–O", "bonds_made": "3 In–O and 1 Ti–O"}, "saddle": {"its_unstable_mode_moves_most": "O", "moving_O's_metals": "Ti at 1.84 Å (6 O), Ti at 1.98 Å (5 O)", "atoms_within_3.5_Å_of_the_moving_O_xyz": "O 0.00 0.00 0.00; Ti -0.73 0.52 1.60; Ti -1.34 -1.00 -1.05; O -2.46 -0.50 0.35; O -1.21 0.26 -2.40; O -0.02 -2.40 -1.36; O -0.29 2.31 1.55; O 0.78 0.33 2.68; In 2.55 1.09 -0.94; O 1.77 -0.20 -2.41; In -0.81 2.22 -1.85; In 2.09 -2.00 -1.34; O -1.34 -1.36 2.61; O 1.25 2.79 -1.22", "imaginary_wavenumber_cm⁻¹": 59}, "end": {"metals_about_the_emptied_site": "In3Ti"}, "end_over_the_start_eV": {"r²SCAN": -0.25, "HSE06": -0.28, "DD-PBE0": -0.28, "HISS": -0.32}, "barrier_eV": {"r²SCAN": 0.25, "HSE06": 0.23, "DD-PBE0": 0.23, "HISS": 0.23, "HSE06, relaxed": 0.22}, "barrier's_range_across_methods": {"eV": 0.03, "percent_of_their_mean": 12}, "zero-point_change_eV": 0.0, "rates": {"100 °C": {"prefactor_THz": 4.4, "log10_of_the_rate_per_second": {"r²SCAN": 9.3, "HSE06": 9.5, "DD-PBE0": 9.5, "HISS": 9.5, "HSE06, relaxed": 9.7}, "range_in_decades": 0.4}, "250 °C": {"prefactor_THz": 4.5, "log10_of_the_rate_per_second": {"r²SCAN": 10.3, "HSE06": 10.4, "DD-PBE0": 10.4, "HISS": 10.4, "HSE06, relaxed": 10.5}, "range_in_decades": 0.3}, "400 °C": {"prefactor_THz": 4.6, "log10_of_the_rate_per_second": {"r²SCAN": 10.8, "HSE06": 10.9, "DD-PBE0": 10.9, "HISS": 10.9, "HSE06, relaxed": 11.0}, "range_in_decades": 0.2}}, "notes": ["At the end, relaxing in HSE06 led to another structure, with a move of 0.6 Å, so that has no value."]}, {"hop": "the vacancy moves", "saddles_on_the_way": 1, "film's_change": {"furthest_move": "O by 1.89 Å", "move_over_0.5_Å": "6 O and 3 In", "bonds_broken": "6 In–O and 1 Ti–O", "bonds_made": "7 In–O and 1 Ti–O"}, "saddle": {"its_unstable_mode_moves_most": "O", "moving_O's_metals": "In at 2.17 Å (6 O), In at 2.28 Å (5 O), Ti at 2.34 Å (6 O), In at 2.39 Å (6 O)", "atoms_within_3.5_Å_of_the_moving_O_xyz": "O 0.00 0.00 0.00; In -0.82 -0.74 -1.87; In 2.04 0.96 -0.32; Ti -1.21 2.01 -0.05; In 0.74 -1.73 1.48; O 2.03 0.10 1.61; O -1.88 1.04 -1.54; O 0.95 2.66 -0.80; O 0.64 0.53 -2.96; O -2.63 1.71 0.97; O 0.21 -2.65 -1.94; O 3.07 -0.46 -1.33; O -0.48 -1.28 3.11; In -2.33 0.18 2.58", "imaginary_wavenumber_cm⁻¹": 116}, "end": {"metals_about_the_emptied_site": "InTi"}, "end_over_the_start_eV": {"r²SCAN": 0.14, "HSE06": 0.09, "DD-PBE0": 0.09, "HISS": 0.04, "HSE06, relaxed": 0.11}, "barrier_eV": {"r²SCAN": 0.99, "HSE06": 1.12, "DD-PBE0": 1.11, "HISS": 1.29, "HSE06, relaxed": 1.14}, "barrier's_range_across_methods": {"eV": 0.3, "percent_of_their_mean": 27}, "zero-point_change_eV": -0.06, "rates": {"100 °C": {"prefactor_THz": 140.0, "log10_of_the_rate_per_second": {"r²SCAN": 0.8, "HSE06": -1.0, "DD-PBE0": -0.9, "HISS": -3.3, "HSE06, relaxed": -1.2}, "range_in_decades": 4.1}, "250 °C": {"prefactor_THz": 120.0, "log10_of_the_rate_per_second": {"r²SCAN": 4.5, "HSE06": 3.3, "DD-PBE0": 3.4, "HISS": 1.6, "HSE06, relaxed": 3.1}, "range_in_decades": 2.9}, "400 °C": {"prefactor_THz": 110.0, "log10_of_the_rate_per_second": {"r²SCAN": 6.6, "HSE06": 5.6, "DD-PBE0": 5.7, "HISS": 4.4, "HSE06, relaxed": 5.5}, "range_in_decades": 2.3}}}, {"hop": "the vacancy moves", "saddles_on_the_way": 3, "film's_change": {"furthest_move": "O by 2.90 Å", "move_over_0.5_Å": "14 O, 5 In and 1 Ti", "bonds_broken": "15 In–O", "bonds_made": "11 In–O and 2 Ti–O"}, "saddle": {"its_unstable_mode_moves_most": "O", "moving_O's_metals": "In at 2.06 Å (6 O), In at 2.17 Å (6 O), In at 2.28 Å (6 O)", "atoms_within_3.5_Å_of_the_moving_O_xyz": "O 0.00 0.00 0.00; In 0.97 0.34 1.78; In -1.28 -1.28 -1.19; In 1.87 0.21 -1.27; O -0.01 0.04 -2.41; O 2.71 -0.30 0.65; In -0.96 1.94 -2.12; O 1.24 -1.84 2.24; O -1.43 -2.82 0.36; O -0.41 1.15 3.15; O -2.82 1.04 1.62; O 2.54 -1.86 -1.50; O 1.91 2.56 1.39", "imaginary_wavenumber_cm⁻¹": 57}, "end": {"metals_about_the_emptied_site": "In4"}, "end_over_the_start_eV": {"r²SCAN": 0.02, "HSE06": -0.09, "DD-PBE0": -0.09, "HISS": -0.23, "HSE06, relaxed": -0.09}, "barrier_eV": {"r²SCAN": 1.14, "HSE06": 1.09, "DD-PBE0": 1.09, "HISS": 1.07, "HSE06, relaxed": 1.1}, "barrier's_range_across_methods": {"eV": 0.06, "percent_of_their_mean": 6}, "zero-point_change_eV": 0.01, "rates": {"100 °C": {"prefactor_THz": 10.0, "log10_of_the_rate_per_second": {"r²SCAN": -2.4, "HSE06": -1.7, "DD-PBE0": -1.8, "HISS": -1.5, "HSE06, relaxed": -1.9}, "range_in_decades": 0.9}, "250 °C": {"prefactor_THz": 12.0, "log10_of_the_rate_per_second": {"r²SCAN": 2.1, "HSE06": 2.6, "DD-PBE0": 2.5, "HISS": 2.7, "HSE06, relaxed": 2.5}, "range_in_decades": 0.6}, "400 °C": {"prefactor_THz": 12.0, "log10_of_the_rate_per_second": {"r²SCAN": 4.6, "HSE06": 4.9, "DD-PBE0": 4.9, "HISS": 5.0, "HSE06, relaxed": 4.9}, "range_in_decades": 0.5}}}]}, {"charge": "0", "start": {"vacant_O_site_in_the_perfect_film": {"its_metals_(and_how_many_O_each_has)": "In at 2.11 Å (6 O), In at 2.15 Å (6 O), In at 2.19 Å (6 O), In at 2.25 Å (5 O)", "Bader_charge_e": -1.27, "electron's_potential_energy_over_the_mean_at_O_eV": 0.06}, "trapped_electrons": {"of_the_highest_filled_level": "In with 4 O has 25% (and gains 0.78 e), In with 5 O has 10% (and gains 0.33 e)", "closest_of_those_metals": "In–In at 2.87 Å, against 3.92 in the perfect film"}}, "search": "12 relaxations at neighbouring places, 11 NEBs and 11 saddles", "ionising": "It can give electrons to the conduction band. In r²SCAN the lowest such way found has its top 0.39 eV over the start. That is only an upper bound, and has no rate, since the band lies well over its true edge at this k-point.", "hops": "None with a converged saddle and its electrons trapped all the way was found within about 3.5 eV, which doesn't show that there is none.", "notes": ["The search went on past any minimum in which its electrons stayed on the same two metals, or in the same lone pair of a Sn, Sb or Ge, and counted that as its own site."]}], "note_on_the_runs": "A run of rough relaxations has up to four, with the time of all and the steps of the longest.", "run_times": ["rough r²SCAN relaxations of a search, in our DFT code, 6 runs (154 atoms): 417 to 704 s each on 4 vCPUs (AMD EPYC).", "rough r²SCAN bands, with their saddles and descents, in our DFT code, 50 runs (154 atoms): 192 to 5,430 s each on 4 vCPUs (AMD EPYC, Intel Xeon).", "r²SCAN saddle search and single point, in our DFT code, 4 runs (154 atoms): 311 to 518 s each on 8 vCPUs (AMD EPYC, Intel Xeon).", "single points in HSE06, DD-PBE0, HISS, with the search for lower states, in our DFT code, 5 runs (154 atoms): 42 to 85 s each on one H100.", "HSE06 saddle search and single point, in our DFT code, 3 runs (154 atoms): 38 to 41 s each on one H100.", "r²SCAN relaxation and single point, in our DFT code, 3 runs (154 atoms): 271 to 287 s each on 8 vCPUs (AMD EPYC).", "HSE06 relaxation and single point, in our DFT code, 3 runs (154 atoms): 27 to 36 s each on one H100.", "the whole cell's rough r²SCAN force constants, by finite differences, in our DFT code, 4 runs (154 atoms): 146 to 163 s each on one H100.", "single points in HSE06, DD-PBE0, HISS, with the search for lower states, in our DFT code (154 atoms): 713 s on 16 vCPUs (AMD EPYC)."]}